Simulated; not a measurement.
{"series": "Adsorption of CFx on bare anatase TiO₂(101)", "what_changes": "the number of F", "about": "These values are gathered from the members' own records, and the series may have further members that aren't given here. A pair of members is compared in the methods that have both. The methods disagree on it if two put it in opposite orders, each by more than any stated margin, and it's otherwise too close to tell if one is within that margin. Signs are counted likewise. A percentage is null where the mean size is within the margin. Agreement between methods doesn't show that they're right.", "quantities": [{"quantity": "adsorption energy, in eV", "methods_and_checks": ["Plane-wave PAW DFT, with one adsorbate in a periodic slab's cell. A learned potential proposed the poses, r²SCAN+rVV10 relaxed the best, and the other functionals took its lowest structure, which they relaxed again on metals and left as it was elsewhere, so another form may be lower in them. Each value is for the lowest structure found in which the adsorbate stays whole, counted from the clean slab and the free adsorbate, and is negative for binding. A member that reacted in every start, or in effect in its lowest structure, is missing. Reactions weren't searched for and no barrier was calculated, so a member with no remark on a lower product may be only metastable too. Members can also differ in their cell, as each one's coverage shows, and unlike surfaces in their slab's thickness and in how fully they're ended."], "members": [{"member": "CF", "note": "0.9 per nm²; C bonded to the surface's O at 1.23 Å, with 1 Ti–O bond of the slab opened; on a denser k-mesh than usual; this state may have a partly filled band, so its energy may depend more than usual on the coverage; the search also met a lower product of a reaction, at -4.44 eV in r²SCAN+rVV10; that product may have a partly filled band, so its energy may depend more than usual on the coverage; its class is unchecked against measurements; its own record has a doubt", "r²SCAN+rVV10": -3.05, "rev-vdW-DF2": -3.12, "RPBE-D3": -2.85}, {"member": "CF2", "note": "0.9 per nm²; C bonded to the surface's Ti at 2.09 Å; the search also met a lower product of a reaction, at -2.41 eV in r²SCAN+rVV10; its class is unchecked against measurements", "r²SCAN+rVV10": -1.61, "rev-vdW-DF2": -1.41, "RPBE-D3": -1.14, "HSE06-D3": -1.65, "ωB97M-V": -1.36}, {"member": "CF3", "note": "0.9 per nm²; C bonded to the surface's O at 1.32 Å; on a denser k-mesh than usual; this state may have a partly filled band, so its energy may depend more than usual on the coverage; its class is unchecked against measurements; its own record has a doubt", "r²SCAN+rVV10": -2.07, "rev-vdW-DF2": -2.07, "RPBE-D3": -1.8}, {"member": "CF4", "note": "0.9 per nm²; F bonded to the surface's Ti at 2.53 Å; its class is unchecked against measurements", "r²SCAN+rVV10": -0.33, "rev-vdW-DF2": -0.2, "RPBE-D3": -0.12, "HSE06-D3": -0.22, "ωB97M-V": -0.3}], "agreement": {"margin": 0.05, "all methods": {"on_each_member's_sign": {"agree": 4, "disagree": 0}, "on_each_pair's_order": {"agree": 6, "disagree": 0}}, "rev-vdW-DF2 against r²SCAN+rVV10": {"on_each_member's_sign": {"agree": 4, "disagree": 0}, "on_each_pair's_order": {"agree": 6, "disagree": 0}, "mean_difference": 0.065, "mean_absolute_difference_as_percent_of_the_mean_size": 5.7, "mean_absolute_difference_in_changes_between_members_as_percent_of_their_mean_size": 10.9}, "RPBE-D3 against r²SCAN+rVV10": {"on_each_member's_sign": {"agree": 4, "disagree": 0}, "on_each_pair's_order": {"agree": 6, "disagree": 0}, "mean_difference": 0.287, "mean_absolute_difference_as_percent_of_the_mean_size": 16.3, "mean_absolute_difference_in_changes_between_members_as_percent_of_their_mean_size": 10.1}, "HSE06-D3 against r²SCAN+rVV10": {"on_each_member's_sign": {"agree": 2, "disagree": 0}, "on_each_pair's_order": {"agree": 1, "disagree": 0}, "mean_difference": 0.035, "mean_absolute_difference_as_percent_of_the_mean_size": 7.7, "mean_absolute_difference_in_changes_between_members_as_percent_of_their_mean_size": 11.7}, "ωB97M-V against r²SCAN+rVV10": {"on_each_member's_sign": {"agree": 2, "disagree": 0}, "on_each_pair's_order": {"agree": 1, "disagree": 0}, "mean_difference": 0.14, "mean_absolute_difference_as_percent_of_the_mean_size": 14.4, "mean_absolute_difference_in_changes_between_members_as_percent_of_their_mean_size": 17.2}}}]}